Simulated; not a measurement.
{"reaction": "MoF5 + Si2Cl6 → Mo(SiCl3)F4 + SiCl3F", "what": "Silylation in the gas: F on Mo changes places with SiCl3 on the Si of Si2Cl6.", "about": "One reaction of two uncharged molecules in the gas. The first is a precursor for atomic layer or chemical vapour deposition, a fragment of one or the product of its earlier exchanges, and the other a co-reactant, etchant, by-product or radical that it may meet. Such reactions run where doses overlap, and are only analogues of those on a surface. The reaction was listed by rule, so the same pair may react faster in another way, and its molecules may never have been made. Each is taken as a monomer, though some, such as BH3 and many of Al's, dimerise. Formulas show which atoms are joined, and no multiple bonds.", "method": {"program": "PySCF 2.15.1, in Gaussian basis sets with density fitting. Elements beyond Kr have scalar-relativistic core potentials, and lighter ones no relativity.", "search": "The learned potential OrbMol-v2 searched each molecule's shapes, conformers and spins. It sought the path from random guesses with the bonds half made, and by drawing the free molecules together, and followed each saddle down on both sides. Isomers of one complex are taken to interconvert freely.", "structures": "The lowest few forms of each molecule and the lowest path's saddles were relaxed in ωB97X-D3(BJ), in def2-TZVP with def2-SVP on C and H. So were that path's intermediates, and the reactants' complex and the deepest one where the potential binds them by over 34 kJ/mol, in one whole spin. That functional also gave the harmonic vibrations (by finite differences), the dipoles, the Mayer bond orders and the Hirshfeld charges, whose free atoms are spherical, spin-restricted Hartree–Fock ones. A structure that is marked as repeated is ωB97X-V's instead, as are its vibrations.", "energies": "Single points on those structures in def2-TZVPD, with no counterpoise correction. ωB97M-V is the main method, and each molecule has the spin that is lowest in it. Open shells are unrestricted, and so is a singlet saddle, pair's complex or molecule with a partly filled d shell, where ωB97X-D3(BJ) finds that lower. Those states were tested for stability only in that functional, from which the others start. The d⁰ molecules of Cr, Ru and Os were tested too, unless a doubt says otherwise, but are taken as open shells only where all four functionals prefer that by 8 kJ/mol or more, since exact exchange favours it. Other singlet molecules are restricted and untested. r²SCAN has no exact exchange, and usually puts barriers too low. Spin–orbit coupling is left out, but for the levels of free O, OH and halogen atoms, which are from separate first-order PBE0 runs in our DFT code.", "CCSD(T)": "On restricted Hartree–Fock orbitals with a frozen core, in def2-TZVPP, plus MP2's change on going to def2-QZVPP. It isn't extrapolated to a complete basis. Transition metals' outer s and p shells, and the d shells of Ga to Br and In to I, are correlated in these valence bases with no counterpoise correction, which overbinds their saddles and complexes (by up to 26 kJ/mol, or 39%, in a few tests in MP2).", "thermal_terms": "Ideal gases at 1 bar, of rigid rotors with unscaled harmonic vibrations, each in one conformer. The entropy of modes under about 100 cm⁻¹ is damped by Grimme's formula. All the methods share these terms."}, "known_errors": ["Against measurements on small molecules, ωB97M-V missed three of our five marks. Its reaction enthalpies are off by 7 kJ/mol on average (8%) in 27 cases with no transition metal, which passed, and by 20 (24%) in 14 with one, which missed. Its 16 rates of abstraction are off threefold on average, which passed. Its 12 other rates are off twentyfold, and their changes between like cases by 106%, which missed. The worst are its only two of transition metals: Ti(NMe2)4 with NH3 is ten million times too slow, for no known reason, and Fe(CO)4 with H2, which changes spin, 20,000 times too fast. Its 20 activation energies are off by 7 kJ/mol (42%), which missed. In that order CCSD(T), which lacks that Ti case, is off by 6%, 16%, elevenfold, eightfold and 21%. Four more cases have no calculated rate. Nearly all the rates are of silanes and germanes, and none is of Mo, W, Ru, Rh or Ir, nor of an exchange between centres, a silylation, an addition to an oxo or a transfer of O.", "In 47 random cases with a rate, most of them small, a separate search from other random starts gave one over ten times higher in 1 (2%), by 300,000 times, and over ten times lower in 2.", "DFT refines only the potential's lowest saddle for a stage, unless that fails. "], "molecules": {"MoF5": {"spin": "doublet", "reacting_bonds": ["Mo–F 1.81 Å, order 0.96"], "charges_e": ["Mo +1.08"], "dipole_D": 0.73, "symmetry_number": 2}, "Si2Cl6": {"spin": "singlet", "reacting_bonds": ["Si–Si 2.31 Å, order 0.90"], "charges_e": ["Si +0.24"], "dipole_D": 0.0, "symmetry_number": 6}, "Mo(SiCl3)F4": {"spin": "doublet", "reacting_bonds": ["Mo–Si 2.50 Å, order 0.95"], "charges_e": ["Mo +0.84"], "dipole_D": 0.72, "symmetry_number": 2}, "SiCl3F": {"spin": "singlet", "reacting_bonds": ["Si–F 1.58 Å, order 1.18"], "charges_e": ["Si +0.42"], "dipole_D": 0.54, "symmetry_number": 3}}, "reaction_enthalpy_at_298_K_kJ_mol": {"ωB97M-V": -72.6, "PW6B95-D3(BJ)": -68.0, "PBE0-D3(BJ)": -56.9, "r²SCAN-D4": -57.7, "CCSD(T)": -76.7, "range": "19.8 kJ/mol, 30% of their mean size", "signs": "agree"}, "of_which_zero_point_kJ_mol": 1.7, "reaction_entropy_at_298_K_J_mol_K": 4.9, "ωB97M-V_reaction_free_energy_at_1_bar_kJ_mol": {"100 °C": -74.8, "200 °C": -75.8, "300 °C": -76.9, "400 °C": -78.1}, "paths": [{"whole_spin": "doublet", "tries": 240, "path": "The lowest found, which DFT didn't confirm whole, so it has no rate. A lower one may exist.", "another_search": "Those tries were in two searches, of which the other found no path.", "stages": [{"repeated": "So it was repeated in ωB97X-V, which gave any structure and vibrations here.", "no_saddle_in_DFT": "The potential has one between the reactants' complex and the products' complex. DFT converged one from it, but its descents didn't reach those minima.", "electronic_energy_of_the_potentials_saddle_over_the_free_reactants_kJ_mol": {"ωB97M-V": 110.1, "PW6B95-D3(BJ)": 100.4, "PBE0-D3(BJ)": 113.6, "r²SCAN-D4": 99.3, "range": "14.3 kJ/mol, 14% of their mean size", "signs": "agree"}}], "lowest_complexes_found": [{"what": "the reactants' complex", "enthalpy_over_the_free_reactants_at_298_K_kJ_mol": {"ωB97M-V": -24.9, "PW6B95-D3(BJ)": -28.8, "PBE0-D3(BJ)": -19.1, "r²SCAN-D4": -23.5, "range": "9.7 kJ/mol, 40% of their mean size", "signs": "agree"}, "entropy_at_298_K_J_mol_K": -176.4, "parting": ["Mo–F 1.90 Å, order 0.77", "Si–Si 2.33 Å, order 0.89"], "forming": ["Mo–Si 3.78 Å, order 0.00", "Si–F 3.04 Å, order 0.00"], "other_bonds_between_the_two": ["Mo–Cl 2.68 Å, order 0.41"], "charge_on_the_first_reactants_atoms_e": -0.16, "spin_on_them": 0.99}]}], "run_times": ["search over shapes, conformers and spins, with the learned potential OrbMol-v2, 4 runs (5 to 9 atoms): 20 to 28 s each on 4 vCPUs (AMD EPYC, Intel Xeon).", "ωB97X-D3(BJ) relaxations and vibrations, and single points in four functionals, in PySCF, 2 runs (6 to 9 atoms): 1,001 to 1,702 s each on 16 vCPUs (AMD EPYC).", "ωB97X-D3(BJ) relaxations and vibrations, and single points in four functionals, in PySCF, 2 runs (5 to 8 atoms): 98 to 576 s each on 8 vCPUs (AMD EPYC).", "search for a reaction's path, with the learned potential OrbMol-v2, 2 runs (14 atoms): 389 to 508 s each on 16 vCPUs (AMD EPYC, Intel Xeon).", "ωB97X-D3(BJ) relaxation of a complex, its vibrations, and single points in four functionals, in PySCF, 2 runs (14 atoms): 4,764 to 9,231 s each on 32 vCPUs (AMD EPYC).", "ωB97X-D3(BJ) saddle search and vibrations, and single points in four functionals, in PySCF (14 atoms): 29,922 s on 32 vCPUs (AMD EPYC).", "ωB97X-V saddle search and vibrations, and single points in four functionals, in PySCF (14 atoms): 47,394 s on 32 vCPUs (AMD EPYC).", "CCSD(T) in a triple-zeta basis, and MP2 in that and a quadruple-zeta one, in PySCF, 2 runs (6 to 8 atoms): 1,452 to 2,412 s each on 16 vCPUs (AMD EPYC).", "CCSD(T) in a triple-zeta basis, and MP2 in that and a quadruple-zeta one, in PySCF (9 atoms): 13,350 s on 32 vCPUs (AMD EPYC).", "CCSD(T) in a triple-zeta basis, and MP2 in that and a quadruple-zeta one, in PySCF (5 atoms): 212 s on 8 vCPUs (AMD EPYC)."]}